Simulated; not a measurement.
{"film": "amorphous In₂O₃", "defect": "one H in an oxygen vacancy", "series": "Single H atoms in oxygen vacancies in amorphous In₂O₃, from site to site", "method": "Plane-wave PAW DFT in our DFT code, at the one k-point (¼, ¼, ¼) and at the film's own fixed lattice. r²SCAN found the structures, with the middle of a smooth cutoff at 330 eV in the searches and then at 540 eV. HSE06, DD-PBE0 and HISS are single points at those structures, at 510 eV. DD-PBE0 has 1/ε∞ = 0.243 of exact exchange, by the film's calculated ε∞, and HISS is a double range-separated hybrid. An even number of electrons was relaxed without spin, and then tested for a lower magnetic state in r²SCAN, but in the hybrids only at saddles with a narrow gap. \"HSE06, relaxed\" is no single point, but has each structure converged again in HSE06. At each charge DFT relaxed starting structures about the site, and for a full shell that stayed there a learned potential proposed more. The lowest form at the site was taken, which needn't be the lowest in the cell. Where hops were searched, it then settled, step by step, into any lower minimum that it reaches with its electrons kept, either over less than 0.2 eV or, if that minimum is no hop away, by a way no higher than its lowest hop. Values are for the settled form unless they say otherwise. Only forms with the H on metal were searched, and a hydroxyl beside trapped electrons may lie lower. Further electrons count as the defect's if a metal within 4.2 Å of the H has a good share of them, so their trap may be a new bond beside it. Some starts at −1 moved metals or an O by 1 to 3 Å to make room for one, and how fast such a form arises is unknown. The learned potential followed up only the first round of those starts, and only where that gave a new or lower form. A hop moves an O or H by over 1.5 Å to another site, or changes what an H is bonded to. It keeps any trapped electrons at every minimum and saddle on its way, and in r²SCAN has a barrier back of at least 0.15 eV. Its barrier is r²SCAN's highest saddle over the start, with no zero-point energy or correction for images. Where it has several, those within 0.1 eV of that one were tested too, and some lower ones, as where its prefactor is large. Its rate adds the waiting time over any of them that lengthens the wait by a quarter or more in some method. An untested one may still be the slowest. A rate is along that one way, and counts no time in any minimum but the start. A hop's end may fall further. A single hop may be undone, so these aren't the activation energies of diffusion. Climbing-image nudged elastic bands (NEBs) ran towards the likeliest neighbouring minima. A saddle was sought at each hump, and any that converged was relaxed down both sides, until saddles, or NEBs with no hump, joined the two ends, or a few rounds had run. The lowest hops found are given, with each sort of end in turn. Rates are from harmonic transition-state theory with quantum modes and no thermal expansion, times Skodje and Truhlar's tunnelling factor for a parabolic barrier. A prefactor is one saddle's rate divided by exp(−barrier/kT), so it includes the zero-point energy, which the barrier leaves out. Every method's rate has r²SCAN's prefactor, in which any other mode within 15 cm⁻¹ of zero counts as 15. The modes are the whole cell's, at the lower cutoff. Structures and charges are r²SCAN's. In, Ga and Zn count as bonded to O within 2.65, 2.35 and 2.5 Å, and to H within 2.45, 2.2 and 2.25. A bond to O is broken or made if it passes that by 0.15 Å on both sides. Coordinates are in Å from the O, the vacant site, the H or the middle of two H.", "film's_making": "The film is modelled by 7 cubic, periodic and stoichiometric cells of 180 atoms, with no surface and no hydrogen of their own. A learned potential cooled each from a melt, at 30 K/ps from 1,900 to 700 K, at no pressure. Most compositions were cooled more slowly, but those like this one then tend to crystallise. 5 more of this film's cells were dropped for beginning to crystallise. r²SCAN relaxed the cells to zero pressure, though a cube keeps a shear stress of about 1 GPa, and aged them: it put a vacancy (neutral, and +2) or a proton at each O, or a hydride beside each metal atom, relaxed, undid that and relaxed again, and kept any form that was over 0.04 eV lower with no O–O or metal–metal bond. A wider search can still find lower ones. A sputtered or ALD film isn't made so, and its structure may differ.", "known_errors": "At 34 sites r²SCAN's search was repeated with twice the effort and another seed. Of their 50 lowest barriers, 37 stayed within 0.05 eV. The rest moved by a median of 24%, and three several-fold, mostly as the defect began in another form. At the full cutoff and with opposite finite differences, 12 hops' r²SCAN prefactors moved by 0.08 of a decade (root mean square; 20%), but the harmonic approximation itself wasn't tested. Converged again in cells eight times as large, in r²SCAN at the lower cutoff, 61 barriers moved by 0.10 eV (root mean square; 12% of their mean), and most where the defect rearranges the film widely. Nine more had saddles whose filled level lay over r²SCAN's conduction edge or within 0.3 eV of it, and at least four of those ionised. Even with their electrons kept at the defect, the nine fell by 25% on average (17% in HSE06 at those structures), and two by over 75%. At the same structures, 31 r²SCAN barriers differed in VASP by 0.05 eV (root mean square; 6%). Against the RPA at the same structures, 36 barriers of defects with H were on average 12% lower in r²SCAN, and 7 to 8% in HSE06 and DD-PBE0, while HISS's scattered by 12%. For 24 of bare vacancies, the root mean square difference was 5% in HSE06 and DD-PBE0, 10% in r²SCAN and 14% in HISS.", "lab_check": "We found no measured barrier or rate that is known to be this defect's, so these values are unchecked. Models of films' anneals and transistors' drift that were built on like calculations have missed their tests against measurements.", "cell": {"atoms": "In72 O108", "side_Å": 13.44, "film's_density_g/cm³": 6.77}, "site": "cell 4, site 143 (In3), an O that was chosen at random, apart from its cell's others", "charges": [{"charge": "+1", "start": {"vacant_O_site_in_the_perfect_film": {"its_metals_(and_how_many_O_each_has)": "In at 2.23 Å (6 O), In at 2.24 Å (6 O), In at 2.25 Å (6 O)", "Bader_charge_e": -1.29, "electron's_potential_energy_over_the_mean_at_O_eV": 0.42}, "hydrogen_is": "H on metal", "hydrogen": [{"nearest_O_Å": 2.665, "its_metals": "In at 1.86 Å (5 O), In at 2.34 Å (5 O)", "Bader_charge_e": -0.46}]}, "search": "63 relaxations at neighbouring places, 10 NEBs and 15 saddles", "ionising": "It can give electrons to the conduction band, as it becomes a hydroxyl. In r²SCAN the lowest such way found has its top 0.70 eV over the start. That is only an upper bound, and has no rate, since the band lies well over its true edge at this k-point. That way is lower than any hop that was found at this charge, so in r²SCAN it would probably ionise first.", "hops": [{"hop": "H moves among the metals", "saddles_on_the_way": 1, "H_moves_Å": [4.48], "film's_change": {"furthest_move": "O by 0.38 Å", "bonds_broken": "1 In–O"}, "saddle": {"its_unstable_mode_moves_most": "H", "hydrogen": [{"nearest_O_Å": 2.293, "its_metals": "In at 1.91 Å (5 O), In at 2.31 Å (5 O)", "Bader_charge_e": -0.39}], "atoms_within_3.5_Å_of_the_moving_H_xyz": "H 0.00 0.00 0.00; In -0.60 -1.81 0.10; O -0.74 1.99 -0.87; In -0.44 0.37 -2.24; O 1.37 -1.67 -0.87; O -2.10 -0.44 -0.94; O 0.45 -1.44 2.05; O 2.05 1.14 1.10; In 0.66 2.55 0.52; O -0.86 1.90 1.91; In 2.81 -0.29 -0.30; In -2.49 1.38 0.52; In 0.03 0.30 2.98; O 1.72 0.59 -2.79", "imaginary_wavenumber_cm⁻¹": 261}, "end": {"hydrogen_is": "H on metal", "hydrogen": [{"nearest_O_Å": 2.349, "its_metals": "In at 1.96 Å (5 O), In at 2.00 Å (5 O), In at 2.05 Å (6 O)", "Bader_charge_e": -0.47}]}, "end_over_the_start_eV": {"r²SCAN": 1.17, "HSE06": 1.18, "DD-PBE0": 1.18, "HISS": 1.25, "HSE06, relaxed": 1.16}, "barrier_eV": {"r²SCAN": 2.2, "HSE06": 2.23, "DD-PBE0": 2.23, "HISS": 2.46, "HSE06, relaxed": 2.24}, "barrier's_range_across_methods": {"eV": 0.26, "percent_of_their_mean": 12}, "zero-point_change_eV": -0.04, "rates": {"100 °C": {"prefactor_THz": 150.0, "log10_of_the_rate_per_second": {"r²SCAN": -15.5, "HSE06": -16.0, "DD-PBE0": -16.0, "HISS": -19.1, "HSE06, relaxed": -16.1}, "range_in_decades": 3.6, "H's_rate_over_D's": 1.2}, "250 °C": {"prefactor_THz": 140.0, "log10_of_the_rate_per_second": {"r²SCAN": -7.0, "HSE06": -7.3, "DD-PBE0": -7.4, "HISS": -9.6, "HSE06, relaxed": -7.4}, "range_in_decades": 2.5, "H's_rate_over_D's": 1.2}, "400 °C": {"prefactor_THz": 140.0, "log10_of_the_rate_per_second": {"r²SCAN": -2.3, "HSE06": -2.6, "DD-PBE0": -2.6, "HISS": -4.3, "HSE06, relaxed": -2.6}, "range_in_decades": 2.0, "H's_rate_over_D's": 1.2}}}], "notes": ["It also shifts to and from a neighbouring place, over less than 0.2 eV and with too low a barrier back to count as a hop."]}], "note_on_the_runs": "A run of rough relaxations has up to four, with the time of all and the steps of the longest.", "run_times": ["rough r²SCAN relaxations of a search, in our DFT code, 18 runs (180 atoms): 444 to 1,011 s each on 8 vCPUs (AMD EPYC, Intel Xeon).", "rough r²SCAN bands, with their saddles and descents, in our DFT code, 10 runs (180 atoms): 375 to 2,557 s each on 8 vCPUs (AMD EPYC).", "r²SCAN saddle search and single point, in our DFT code, 2 runs (180 atoms): 350 to 533 s each on 8 vCPUs (AMD EPYC).", "single points in HSE06, DD-PBE0, HISS, with the search for lower states, in our DFT code, 2 runs (180 atoms): 43 to 118 s each on one H200.", "HSE06 saddle search and single point, in our DFT code (180 atoms): 46 s on one H200.", "r²SCAN relaxation and single point, in our DFT code (180 atoms): 393 s on 8 vCPUs (AMD EPYC).", "HSE06 relaxation and single point, in our DFT code (180 atoms): 29 s on one H200.", "the whole cell's rough r²SCAN force constants, by finite differences, in our DFT code, 2 runs (180 atoms): 226 to 235 s each on one H200."]}